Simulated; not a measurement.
{"material": "F-43m AlP(110) on P-1 HfZrO₄(001) [baddeleyite (001)]", "family": "junctions of semiconductors and insulators", "design": {"substrate": "HfZrO4", "film": "AlP", "fit": 1}, "method": "One abrupt interface between two stoichiometric slabs in vacuum, at 0 K, with the film strained to the substrate. Indices are on the axes of each space group's standard setting. Each crystal was relaxed beforehand in r²SCAN+rVV10 in VASP. The learned potential PET-MAD ranked its faces and endings, and with D3 chose the arrangement, and but for magnetic metals and some other magnets set the film's thinning and inner displacements and each slab's far face, which DFT holds as they are. r²SCAN+rVV10 in our DFT code (PAW, 480 eV, dipole correction) relaxed up to 6 Å on each side of the interface, and the same atoms of each slab alone, for up to three pairs of endings. The values are those of the pair with the highest work of separation less the cost of its two cuts, which is the potential's less what the bare slabs gain in DFT. Band edges are those of the unstrained bulk crystals in HSE06, plus any spin–orbit shift from r²SCAN in VASP, lined up by the atoms' potentials in each slab's middle, and followed to the interface along any field there.", "check_against_measurements": {"summary": "The valence offsets were compared with published measurements on 103 pairs, whatever face was measured, and the conduction offsets on 40, many of them derived from measured gaps. They were 0.91 and 0.93 eV off (root mean square). Half of the valence offsets were within 0.38 eV, but 19 missed by over 1 eV, and the worst by 3.9 eV. Sorted afterwards, those with a face that is said to be made neutral by a partly filled plane, or with a warning of a field, did no better than predicting no change, and those with a gap of over 6 eV were about 1.2 eV off. The work and the dipole are unchecked. About a fifth of the library was added after this comparison: most of its magnets, ordered alloys and semimetals, every crystal of over 24 atoms, and those with Pr, Nd or a noble gas.", "properties": {"valence offset": {"bar": "missed, with a mean error in a change of 0.92 eV, against a bar of 0.35 and 1.76 for predicting no change", "least_change_taken_as_resolved": "0.95 eV"}, "conduction offset": {"bar": "missed, with a mean error in a change of 0.70 eV, against a bar of 0.35 and 1.42 for predicting no change", "least_change_taken_as_resolved": "0.95 eV"}}}, "known_limit": "An outer plane is only partly filled on HfZrO₄(001) (which keeps O of a plane of O₂). Such a face's bare levels may be far from a real surface's, and so may the line-up where the crystals hardly bond. The comparison with measurements didn't count these among its partly filled polar planes. Our DFT code often warns that a k-mesh, which is shifted off Γ, lacks the crystal's symmetry. For 107 bulk crystals with that warning, the HSE06 gaps were within 0.1 eV of VASP's. Its effect on the slabs is untested.", "warnings": ["HfZrO₄ is a small ordered cell, which stands for a crystal whose mixed atoms are usually disordered. Its gap and band edges may differ from a random one's by a few tenths of an eV.", "Nothing tests whether the two crystals would react, or whether this interface could be grown. Other faces, endings or oxygen contents can give very different values."], "substrate": {"formula": "HfZrO4", "space_group": "P-1", "lattice_lengths_A": [5.118, 5.194, 5.295], "face": "(001)", "cells_in_the_ending": 1, "outer_planes_before_relaxing": "O, ZrO at 0.8 Å, HfO at 1.6 Å, O₂ at 2.5 Å", "hse06_gap_eV": 5.37, "r2scan_rvv10_gap_without_spin_orbit_coupling_eV": 4.29, "spin_orbit_coupling_included": true, "bare_ionisation_energy_eV": 8.29, "bare_electron_affinity_eV": 2.93}, "film": {"formula": "AlP", "space_group": "F-43m", "lattice_lengths_A": [5.464, 5.464, 5.464], "face": "(110)", "cells_in_the_ending": 1, "outer_planes_before_relaxing": "AlP, AlP at 1.9 Å", "note": "The lattice lengths are the unstrained crystal's, and the bare levels the strained film's.", "hse06_gap_eV": 2.27, "r2scan_rvv10_gap_without_spin_orbit_coupling_eV": 1.86, "spin_orbit_coupling_included": false, "bare_ionisation_energy_eV": 6.14, "bare_electron_affinity_eV": 3.88}, "fit": "4 cells of AlP(110) on 3 of HfZrO₄(001), with [001] along [010], in 79.7 Å² and 224 atoms; the film is strained by −0.6% and −5.0% in the plane and +2.3% along its normal", "values": {"valence_offset_eV": 2.04, "conduction_offset_eV": -1.07, "work_of_separation_J_per_m2": 1.33, "shortest_distance_across_A": 1.77, "interface_dipole_eV": -0.12, "alignment": "straddling (type I), with the lower conduction edge in AlP and the higher valence edge in AlP"}, "standard_errors": {"valence_offset_eV": 0.46, "conduction_offset_eV": 0.46, "interface_dipole_eV": 0.22, "shortest_distance_across_A": 0.02}, "definitions": {"valence_offset_eV": "The film's valence edge less the substrate's.", "conduction_offset_eV": "The film's conduction edge less the substrate's.", "work_of_separation_J_per_m2": "The energy to part the interface into two relaxed slabs, with the film still strained.", "shortest_distance_across_A": "The shortest distance between an atom of the substrate and one of the film.", "interface_dipole_eV": "How far joining raises the film's levels against the substrate's, from where a common vacuum level puts them.", "standard_errors": "Rough allowances for tied endings, a field in a slab, charge in r²SCAN's bands or a semimetal's gap on the k-mesh. They aren't statistical, and leave out the method's own error."}, "search": ["the learned potential PET-MAD, with D3's dispersion, relaxed 32 placings of 2 pairs of endings, and has a work of separation of 1.26 J/m² for this one", "HfZrO₄ ends, before relaxing and in one cell of its face, in O, ZrO at 0.8 Å, HfO at 1.6 Å, O₂ at 2.5 Å", "AlP ends, before relaxing and in one cell of its face, in AlP, AlP at 1.9 Å", "HfZrO₄'s indices are on its ordered cell's axes, and its (001) is the (001) face of its parent baddeleyite"], "other_endings": ["in the same DFT with HfZrO₄ ending in O, HfO at 0.8 Å, ZrO at 1.5 Å, O₂ at 2.5 Å, which ranks 0.05 J/m² behind: valence offset +2.96 eV, conduction offset −0.15 eV, dipole +0.32 eV and work of separation 1.33 J/m² (its joined cell's furthest atom, of O, moved 1.53 Å; less sure, for a rearranged joined cell and a rearranged bare slab)", "another pair of endings ties with the first, in this ranking or in the potential's alone, so its values could have come first"], "bonding": "shortest distance across 1.77 Å (Al–O, the film's atom first); contacts within 1.17 times their covalent radii and 0.7 Å of both atoms' shortest: Al–O 3.8 per nm² at 1.77–1.78 Å, P–Zr 3.8 per nm² at 2.75–3.07 Å, P–Hf 2.5 per nm² at 2.98–3.15 Å", "structure": {"cell_A": [[0.012, 5.194, 0.0], [-15.355, 0.0, 0.0], [0.0, 0.0, 53.76]], "symbols": "O O Zr Hf O O O O Hf Zr O O O O Zr Hf O O O O Hf Zr O O O O Zr Hf O O O O Hf Zr O O O O Zr Hf O O O O Hf Zr O O O O Zr Hf O O O O Hf Zr O O O O Zr Hf O O O O Hf Zr O O O O Zr Hf O O O O Hf Zr O O O O Zr Hf O O O O Hf Zr O O O O Zr Hf O O O O Hf Zr O O O O Zr Hf O O O O Hf Zr O O O O Zr Hf O O O O Hf Zr O O O O Zr Hf O O O O Hf Zr O O Al P Al P Al P Al P Al P Al P Al P Al P Al P Al P Al P Al P Al P Al P Al P Al P Al P Al P Al P Al P Al P Al P Al P Al P Al P Al P Al P Al P Al P Al P Al P Al P Al P Al P Al P Al P Al P Al P Al P Al P", "substrate_atoms": 144, "positions_from_the_learned_potential_A": [[-7.43, 3.72, 6.93], [-5.13, 1.07, 7.27], [-8.67, 5.01, 7.82], [-6.3, 2.48, 8.1], [-9.88, 3.68, 8.59], [-7.87, 1.36, 8.99], [-7.49, 4.0, 9.5], [-5.55, 1.72, 10.03], [-8.97, 2.86, 10.41], [-6.73, 0.26, 10.79], [-10.17, 4.31, 11.15], [-8.32, 1.36, 11.75], [-7.84, 3.86, 12.06], [-6.02, 0.89, 12.75], [-9.4, 5.0, 13.02], [-7.19, 2.41, 13.45], [-5.46, 3.48, 13.73], [-8.75, 1.3, 14.43], [-8.26, 3.94, 14.65], [-6.43, 1.76, 15.35], [-9.82, 2.83, 15.63], [-7.61, 0.24, 16.05], [-5.87, 4.34, 16.33], [-9.19, 1.37, 17.04], [-8.68, 3.86, 17.26], [-6.88, 0.88, 17.97], [-5.14, 4.99, 18.24], [-8.05, 2.4, 18.67], [-6.32, 3.47, 18.95], [-9.62, 1.28, 19.65], [-9.12, 3.93, 19.87], [-7.29, 1.75, 20.57], [-5.57, 2.82, 20.85], [-8.47, 0.23, 21.28], [-6.73, 4.33, 21.55], [-10.05, 1.33, 22.25], [-9.56, 3.86, 22.48], [-7.77, 0.76, 23.24], [-6.0, 4.97, 23.46], [-8.91, 2.38, 23.78], [-7.03, 3.25, 23.89], [-5.22, 1.26, 24.86], [-9.81, 3.9, 25.15], [-8.15, 1.85, 25.75], [-6.43, 2.81, 25.85], [-9.06, 0.21, 26.38], [-7.19, 4.6, 26.25], [-5.86, 1.8, 27.51], [-2.31, 3.72, 6.93], [-0.01, 1.07, 7.27], [-3.55, 5.01, 7.82], [-1.18, 2.48, 8.1], [-4.76, 3.68, 8.59], [-2.76, 1.36, 8.99], [-2.37, 4.0, 9.5], [-0.43, 1.72, 10.03], [-3.85, 2.86, 10.41], [-1.61, 0.26, 10.79], [-5.05, 4.31, 11.15], [-3.2, 1.36, 11.75], [-2.72, 3.86, 12.06], [-0.9, 0.89, 12.75], [-4.28, 5.0, 13.02], [-2.07, 2.41, 13.45], [-0.34, 3.48, 13.73], [-3.63, 1.3, 14.43], [-3.14, 3.94, 14.65], [-1.31, 1.76, 15.35], [-4.7, 2.83, 15.63], [-2.49, 0.24, 16.05], [-0.75, 4.34, 16.33], [-4.07, 1.37, 17.04], [-3.56, 3.86, 17.26], [-1.76, 0.88, 17.97], [-0.02, 4.99, 18.24], [-2.93, 2.4, 18.67], [-1.21, 3.47, 18.95], [-4.5, 1.28, 19.65], [-4.0, 3.93, 19.87], [-2.18, 1.75, 20.57], [-0.45, 2.82, 20.85], [-3.36, 0.23, 21.28], [-1.62, 4.33, 21.55], [-4.91, 1.34, 22.27], [-4.39, 3.83, 22.49], [-2.64, 0.78, 23.28], [-0.87, 4.96, 23.51], [-3.73, 2.4, 23.88], [-1.89, 3.27, 24.12], [-0.15, 1.23, 24.91], [-4.76, 3.92, 25.1], [-2.99, 1.82, 26.01], [-1.24, 2.79, 26.13], [-4.12, 0.2, 26.44], [-2.42, 4.45, 26.42], [-15.17, 1.67, 27.46], [-12.54, 3.72, 6.93], [-10.25, 1.07, 7.27], [-13.79, 5.01, 7.82], [-11.42, 2.48, 8.1], [-15.0, 3.68, 8.59], [-12.99, 1.36, 8.99], [-12.6, 4.0, 9.5], [-10.67, 1.72, 10.03], [-14.09, 2.86, 10.41], [-11.85, 0.26, 10.79], [-15.29, 4.31, 11.15], [-13.44, 1.36, 11.75], [-12.96, 3.86, 12.06], [-11.14, 0.89, 12.75], [-14.52, 5.0, 13.02], [-12.31, 2.41, 13.45], [-10.58, 3.48, 13.73], [-13.87, 1.3, 14.43], [-13.38, 3.94, 14.65], [-11.55, 1.76, 15.35], [-14.94, 2.83, 15.63], [-12.73, 0.24, 16.05], [-10.99, 4.34, 16.33], [-14.31, 1.37, 17.04], [-13.8, 3.86, 17.26], [-12.0, 0.88, 17.97], [-10.26, 4.99, 18.24], [-13.17, 2.4, 18.67], [-11.44, 3.47, 18.95], [-14.73, 1.28, 19.65], [-14.24, 3.93, 19.87], [-12.41, 1.75, 20.57], [-10.68, 2.82, 20.85], [-13.59, 0.23, 21.28], [-11.85, 4.33, 21.55], [-15.18, 1.34, 22.27], [-14.67, 3.84, 22.51], [-12.98, 0.7, 23.27], [-11.2, 4.93, 23.55], [-14.01, 2.38, 23.85], [-12.06, 3.09, 23.86], [-10.37, 1.24, 24.83], [-15.01, 3.91, 25.22], [-13.21, 1.88, 25.78], [-11.46, 2.76, 25.91], [-14.07, 0.17, 26.37], [-12.26, 4.66, 25.79], [-10.43, 1.62, 27.39], [-12.46, 0.4, 46.21], [-14.38, 1.49, 46.83], [-14.37, 2.58, 44.74], [-12.45, 3.92, 44.61], [-12.46, 0.02, 42.64], [-14.38, 1.35, 42.69], [-14.37, 2.6, 40.7], [-12.45, 3.92, 40.7], [-12.45, 5.19, 38.72], [-14.38, 1.32, 38.72], [-14.37, 2.6, 36.74], [-12.45, 3.92, 36.74], [-12.45, 5.19, 34.77], [-14.38, 1.32, 34.77], [-14.35, 2.59, 32.79], [-12.44, 3.92, 32.77], [-12.46, 5.06, 30.68], [-14.33, 1.27, 30.85], [-14.54, 2.52, 28.9], [-12.59, 3.85, 28.63], [-8.62, 0.4, 46.21], [-10.54, 1.49, 46.83], [-10.54, 2.58, 44.74], [-8.61, 3.92, 44.61], [-8.62, 0.02, 42.64], [-10.54, 1.35, 42.69], [-10.53, 2.6, 40.7], [-8.61, 3.92, 40.7], [-8.61, 5.19, 38.72], [-10.54, 1.32, 38.72], [-10.53, 2.6, 36.74], [-8.61, 3.92, 36.74], [-8.61, 5.19, 34.77], [-10.54, 1.32, 34.77], [-10.55, 2.57, 32.77], [-8.64, 3.94, 32.78], [-8.62, 5.17, 30.75], [-10.58, 1.26, 30.8], [-10.5, 2.59, 28.88], [-8.59, 3.94, 28.77], [-4.78, 0.4, 46.21], [-6.7, 1.49, 46.83], [-6.7, 2.58, 44.74], [-4.77, 3.92, 44.61], [-4.78, 0.02, 42.64], [-6.7, 1.35, 42.69], [-6.7, 2.6, 40.7], [-4.78, 3.92, 40.7], [-4.77, 5.19, 38.72], [-6.7, 1.32, 38.72], [-6.7, 2.6, 36.74], [-4.78, 3.92, 36.74], [-4.77, 5.19, 34.77], [-6.7, 1.32, 34.77], [-6.72, 2.64, 32.82], [-4.78, 3.95, 32.79], [-4.8, 0.14, 30.88], [-6.74, 1.38, 30.86], [-6.5, 2.67, 28.92], [-4.72, 4.21, 28.86], [-0.94, 0.4, 46.21], [-2.86, 1.49, 46.83], [-2.86, 2.58, 44.74], [-0.94, 3.92, 44.61], [-0.94, 0.02, 42.64], [-2.86, 1.35, 42.69], [-2.86, 2.6, 40.7], [-0.94, 3.92, 40.7], [-0.93, 5.19, 38.72], [-2.86, 1.32, 38.72], [-2.86, 2.6, 36.74], [-0.94, 3.92, 36.74], [-0.93, 5.19, 34.77], [-2.86, 1.32, 34.77], [-2.84, 2.65, 32.86], [-0.92, 3.93, 32.8], [-0.9, 0.03, 30.83], [-2.82, 1.37, 30.9], [-2.8, 3.09, 29.36], [-0.85, 4.1, 28.79]], "relaxed_positions_A": [[-7.43, 3.72, 6.93], [-5.13, 1.07, 7.27], [-8.67, 5.01, 7.82], [-6.3, 2.48, 8.1], [-9.88, 3.68, 8.59], [-7.87, 1.36, 8.99], [-7.49, 4.0, 9.5], [-5.55, 1.72, 10.03], [-8.97, 2.86, 10.41], [-6.73, 0.26, 10.79], [-10.17, 4.31, 11.15], [-8.32, 1.36, 11.75], [-7.84, 3.86, 12.06], [-6.02, 0.89, 12.75], [-9.4, 5.0, 13.02], [-7.19, 2.41, 13.45], [-5.46, 3.48, 13.73], [-8.75, 1.3, 14.43], [-8.26, 3.94, 14.65], [-6.43, 1.76, 15.35], [-9.82, 2.83, 15.63], [-7.61, 0.24, 16.05], [-5.87, 4.34, 16.33], [-9.19, 1.37, 17.04], [-8.68, 3.86, 17.26], [-6.88, 0.88, 17.97], [-5.14, 4.99, 18.24], [-8.05, 2.4, 18.67], [-6.32, 3.47, 18.95], [-9.62, 1.28, 19.65], [-9.12, 3.93, 19.87], [-7.29, 1.75, 20.57], [-5.57, 2.82, 20.85], [-8.47, 0.23, 21.28], [-6.73, 4.33, 21.55], [-10.05, 1.34, 22.24], [-9.55, 3.86, 22.47], [-7.78, 0.75, 23.24], [-6.01, 4.96, 23.47], [-8.9, 2.39, 23.78], [-7.01, 3.21, 23.85], [-5.22, 1.26, 24.85], [-9.81, 3.9, 25.12], [-8.16, 1.88, 25.74], [-6.42, 2.79, 25.84], [-9.03, 0.21, 26.35], [-7.17, 4.62, 26.14], [-5.86, 1.79, 27.49], [-2.31, 3.72, 6.93], [-0.01, 1.07, 7.27], [-3.55, 5.01, 7.82], [-1.18, 2.48, 8.1], [-4.76, 3.68, 8.59], [-2.76, 1.36, 8.99], [-2.37, 4.0, 9.5], [-0.43, 1.72, 10.03], [-3.85, 2.86, 10.41], [-1.61, 0.26, 10.79], [-5.05, 4.31, 11.15], [-3.2, 1.36, 11.75], [-2.72, 3.86, 12.06], [-0.9, 0.89, 12.75], [-4.28, 5.0, 13.02], [-2.07, 2.41, 13.45], [-0.34, 3.48, 13.73], [-3.63, 1.3, 14.43], [-3.14, 3.94, 14.65], [-1.31, 1.76, 15.35], [-4.7, 2.83, 15.63], [-2.49, 0.24, 16.05], [-0.75, 4.34, 16.33], [-4.07, 1.37, 17.04], [-3.56, 3.86, 17.26], [-1.76, 0.88, 17.97], [-0.02, 4.99, 18.24], [-2.93, 2.4, 18.67], [-1.21, 3.47, 18.95], [-4.5, 1.28, 19.65], [-4.0, 3.93, 19.87], [-2.18, 1.75, 20.57], [-0.45, 2.82, 20.85], [-3.36, 0.23, 21.28], [-1.62, 4.33, 21.55], [-4.91, 1.34, 22.26], [-4.38, 3.83, 22.48], [-2.64, 0.77, 23.28], [-0.87, 4.96, 23.51], [-3.72, 2.41, 23.88], [-1.87, 3.26, 24.11], [-0.14, 1.22, 24.9], [-4.75, 3.91, 25.09], [-2.98, 1.82, 26.01], [-1.22, 2.78, 26.12], [-4.1, 0.19, 26.43], [-2.41, 4.44, 26.39], [-15.15, 1.67, 27.45], [-12.54, 3.72, 6.93], [-10.25, 1.07, 7.27], [-13.79, 5.01, 7.82], [-11.42, 2.48, 8.1], [-15.0, 3.68, 8.59], [-12.99, 1.36, 8.99], [-12.6, 4.0, 9.5], [-10.67, 1.72, 10.03], [-14.09, 2.86, 10.41], [-11.85, 0.26, 10.79], [-15.29, 4.31, 11.15], [-13.44, 1.36, 11.75], [-12.96, 3.86, 12.06], [-11.14, 0.89, 12.75], [-14.52, 5.0, 13.02], [-12.31, 2.41, 13.45], [-10.58, 3.48, 13.73], [-13.87, 1.3, 14.43], [-13.38, 3.94, 14.65], [-11.55, 1.76, 15.35], [-14.94, 2.83, 15.63], [-12.73, 0.24, 16.05], [-10.99, 4.34, 16.33], [-14.31, 1.37, 17.04], [-13.8, 3.86, 17.26], [-12.0, 0.88, 17.97], [-10.26, 4.99, 18.24], [-13.17, 2.4, 18.67], [-11.44, 3.47, 18.95], [-14.73, 1.28, 19.65], [-14.24, 3.93, 19.87], [-12.41, 1.75, 20.57], [-10.68, 2.82, 20.85], [-13.59, 0.23, 21.28], [-11.85, 4.33, 21.55], [-15.18, 1.35, 22.27], [-14.67, 3.84, 22.5], [-12.98, 0.71, 23.26], [-11.19, 4.93, 23.54], [-14.0, 2.38, 23.84], [-12.07, 3.1, 23.85], [-10.37, 1.24, 24.82], [-14.99, 3.9, 25.21], [-13.19, 1.88, 25.77], [-11.44, 2.75, 25.9], [-14.05, 0.17, 26.36], [-12.25, 4.65, 25.78], [-10.42, 1.63, 27.38], [-12.44, 0.41, 46.24], [-14.36, 1.5, 46.86], [-14.36, 2.59, 44.76], [-12.44, 3.93, 44.64], [-12.44, 0.03, 42.67], [-14.36, 1.36, 42.72], [-14.36, 2.61, 40.73], [-12.44, 3.93, 40.73], [-12.43, 5.2, 38.75], [-14.36, 1.33, 38.75], [-14.36, 2.61, 36.77], [-12.44, 3.93, 36.77], [-12.43, 5.2, 34.8], [-14.36, 1.33, 34.8], [-14.33, 2.59, 32.81], [-12.43, 3.93, 32.79], [-12.44, 5.06, 30.69], [-14.31, 1.28, 30.85], [-14.53, 2.52, 28.89], [-12.58, 3.87, 28.62], [-8.6, 0.41, 46.24], [-10.52, 1.5, 46.86], [-10.52, 2.59, 44.76], [-8.6, 3.93, 44.64], [-8.6, 0.03, 42.67], [-10.52, 1.36, 42.72], [-10.52, 2.61, 40.73], [-8.6, 3.93, 40.73], [-8.59, 5.2, 38.75], [-10.52, 1.33, 38.75], [-10.52, 2.61, 36.77], [-8.6, 3.93, 36.77], [-8.59, 5.2, 34.8], [-10.52, 1.33, 34.8], [-10.53, 2.57, 32.79], [-8.63, 3.96, 32.79], [-8.6, 5.17, 30.74], [-10.57, 1.28, 30.8], [-10.49, 2.59, 28.86], [-8.56, 3.95, 28.73], [-4.76, 0.41, 46.24], [-6.68, 1.5, 46.86], [-6.68, 2.59, 44.76], [-4.76, 3.93, 44.64], [-4.77, 0.03, 42.67], [-6.68, 1.36, 42.72], [-6.68, 2.61, 40.73], [-4.76, 3.93, 40.73], [-4.75, 5.2, 38.75], [-6.69, 1.33, 38.75], [-6.68, 2.61, 36.77], [-4.76, 3.93, 36.77], [-4.75, 5.2, 34.8], [-6.69, 1.33, 34.8], [-6.71, 2.64, 32.84], [-4.76, 3.96, 32.81], [-4.79, 0.14, 30.9], [-6.73, 1.4, 30.86], [-6.48, 2.67, 28.91], [-4.69, 4.22, 28.85], [-0.92, 0.41, 46.24], [-2.84, 1.5, 46.86], [-2.84, 2.59, 44.76], [-0.92, 3.93, 44.64], [-0.93, 0.03, 42.67], [-2.84, 1.36, 42.72], [-2.84, 2.61, 40.73], [-0.92, 3.93, 40.73], [-0.92, 5.2, 38.75], [-2.85, 1.33, 38.75], [-2.84, 2.61, 36.77], [-0.92, 3.93, 36.77], [-0.92, 5.2, 34.8], [-2.85, 1.33, 34.8], [-2.83, 2.65, 32.87], [-0.9, 3.94, 32.82], [-0.88, 0.02, 30.84], [-2.81, 1.38, 30.91], [-2.79, 3.06, 29.32], [-0.84, 4.11, 28.76]], "largest_force_eV_per_A": 0.037}, "run_times": ["structure search with the learned potential PET-MAD and D3 (224 atoms): 641 s on 16 vCPUs (AMD EPYC).", "r²SCAN+rVV10 potentials and edges of a bulk crystal in our DFT code, 2 runs (2 to 12 atoms): 6 to 12 s each on 16 vCPUs (AMD EPYC).", "HSE06 band edges of a bulk crystal in our DFT code, 2 runs (2 to 12 atoms): 4 to 9 s each on 16 vCPUs (AMD EPYC).", "r²SCAN+rVV10 relaxation of a slab in our DFT code, 5 runs (80 to 224 atoms): 46 to 2,331 s each on 16 vCPUs (AMD EPYC, Intel Xeon).", "r²SCAN+rVV10 single point of a slab in our DFT code, 5 runs (80 to 224 atoms): 22 to 293 s each on 16 vCPUs (AMD EPYC, Intel Xeon)."]}